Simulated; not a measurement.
{"formula": "K3Gd(BO3)2", "space_group": "Pnnm", "property": "orbital make-up of the electronic states", "method": {"name": "r²SCAN, with Löwdin's projections of the states", "program": "our DFT code", "known_error": "In our tests on 61 crystals, our DFT code and VASP agreed within 0.05 eV on a centre and 1 point on a share nine times in ten, but another choice of orbitals often changes a share by 10 to 60% of itself, and typically moves a centre by 0.1 eV, or by 0.3 for an early metal's d and 0.7 for a metal's p."}, "notes": ["Our DFT code projects the states on free atoms' orbitals, made orthogonal by Löwdin's method, and our own script averages over energy, so counts and shares are approximate.", "A shell's centre is the mean energy of the middle 80% of its filled states, over all its element's atoms, and its marks are the means around their 10% and 90% points. Its count includes its share of the bonds, so a formally empty shell has one too.", "What a shell has below the lowest energy that is counted, as in the 2s bands of N, O and F, is left out, so its count can be short.", "r²SCAN puts Gd's filled 4f states about 3 eV too high, and its empty ones too low.", "Energies are from the valence-band top, and states are counted down to −12 eV, or −17 for K 3p. A shell may have gaps between its marks, so its centre is a mean and needn't be a level. Weight in a distant band can pull a mark far out, and the centre too.", "The shares of the highest filled and the lowest empty state are means over any states that are degenerate with them. Those within 0.3 eV can differ, since a flatter band nearby can outweigh that state.", "The d shell of Gd is wide enough to take in part of the neighbours' states, so its weight in the filled states can be too high.", "These states are calculated without spin–orbit coupling, which would split Gd 4f.", "The remaining notes are on the crystal's structure and ground state.", "The gap in r²SCAN is typically 20 to 30% too narrow, by our tests.", "r²SCAN can choose the wrong magnetic order, or give one to a crystal that really has none."], "caution": "Some of these results are doubtful; see the notes after them.", "values": {"filled_shells": {"K 3p": {"electrons_per_atom": 6.0, "centre_eV": -12.45, "lower_mark_eV": -12.8, "upper_mark_eV": -12.2}, "Gd 5d": {"electrons_per_atom": 1.3, "centre_eV": -3.21, "lower_mark_eV": -5.9, "upper_mark_eV": -1.2}, "Gd 4f": {"electrons_per_atom": 7.1, "centre_eV": -2.55, "lower_mark_eV": -2.8, "upper_mark_eV": -2.0}, "B 2p": {"electrons_per_atom": 1.1, "centre_eV": -4.15, "lower_mark_eV": -4.9, "upper_mark_eV": -3.5}, "O 2p": {"electrons_per_atom": 5.0, "centre_eV": -2.5, "lower_mark_eV": -5.3, "upper_mark_eV": -0.7}}, "shares_within_0.3_eV_of_the_valence_band_top_percent": {"O 2p": 97, "Gd 4f": 1, "Gd 5d": 1, "the rest": 1}, "shares_within_0.3_eV_of_the_conduction_band_bottom_percent": {"Gd 5d": 4, "O 2p": 2, "B 2p": 1, "the rest": 93}, "shares_of_the_highest_filled_state_percent": {"O 2p": 99, "the rest": 1}, "shares_of_the_lowest_empty_state_percent": {"Gd 5d": 4, "the rest": 95}, "other_spins_edge_below_the_valence_band_top_eV": 0.0, "other_spins_edge_above_the_conduction_band_bottom_eV": 0.05, "top_and_bottom_have_opposite_spins": false}, "structure": {"cell": {"a": 6.837, "b": 9.46, "c": 5.574}, "sites": [["K", "2a", 0, 0, 0], ["K", "4g", 0.229, 0.3319, 0], ["Gd", "2d", 0, 0.5, 0.5], ["B", "4g", 0.238, 0.6658, 0], ["O", "4g", 0.3038, 0.804, 0], ["O", "8h", 0.2038, 0.5967, 0.2147]], "relaxed_in": "r²SCAN", "starting_structure": "a guess, made by putting other elements into another crystal's structure, and relaxing or resizing it with learned potentials"}, "ground_state": {"method": "r²SCAN", "program": "our DFT code", "energy_above_hull_meV_per_atom": 0, "magnetic_order": "ferromagnetic", "kind_of_order_is_decided_in_this_method": false}, "notes_on_the_results": {"notes": ["The highest energy at which K 3p holds most of the states is −12.17 eV, and the next band begins 5.80 eV above that.", "The rest of the states lies in shells that aren't named, such as most elements' outer s, or in no orbital, as between the atoms. At the conduction-band bottom it is so large that the named shells are a poor description. Most metals' empty p shells aren't projected on, so their neighbours' counts and shares take in part of that weight.", "The remaining notes are on the crystal's structure and ground state.", "The magnetic order is undecided, since the lowest states are too close to rank with confidence."]}, "run_times": {"this_property": ["Our DFT code, r²SCAN single point with density of states (24 atoms, 60 k-points, 480-point k-mesh for the density of states, spin-polarised): 78 s on 16 vCPUs (Intel Xeon)."]}}